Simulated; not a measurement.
{"material": "P-4m2 AlInAs₂(100) [zincblende (110)] on P2₁/c As₂Se₃(010)", "family": "junctions of semiconductors and insulators", "design": {"substrate": "As2Se3", "film": "AlInAs2", "fit": 1}, "method": "One abrupt interface between two stoichiometric slabs in vacuum, at 0 K, with the film strained to the substrate. Indices are on the axes of each space group's standard setting. Each crystal was relaxed beforehand in r²SCAN+rVV10 in VASP. The learned potential PET-MAD ranked its faces and endings, and with D3 chose the arrangement, and but for magnetic metals and some other magnets set the film's thinning and inner displacements and each slab's far face, which DFT holds as they are. r²SCAN+rVV10 in our DFT code (PAW, 480 eV, dipole correction) relaxed up to 6 Å on each side of the interface, and the same atoms of each slab alone, for up to three pairs of endings. The values are those of the pair with the highest work of separation less the cost of its two cuts, which is the potential's less what the bare slabs gain in DFT. Band edges are those of the unstrained bulk crystals in HSE06, plus any spin–orbit shift from r²SCAN in VASP, lined up by the atoms' potentials in each slab's middle, and followed to the interface along any field there.", "check_against_measurements": {"summary": "The valence offsets were compared with published measurements on 103 pairs, whatever face was measured, and the conduction offsets on 40, many of them derived from measured gaps. They were 0.91 and 0.93 eV off (root mean square). Half of the valence offsets were within 0.38 eV, but 19 missed by over 1 eV, and the worst by 3.9 eV. Sorted afterwards, those with a face that is said to be made neutral by a partly filled plane, or with a warning of a field, did no better than predicting no change, and those with a gap of over 6 eV were about 1.2 eV off. The work and the dipole are unchecked. About a fifth of the library was added after this comparison: most of its magnets, ordered alloys and semimetals, every crystal of over 24 atoms, and those with Pr, Nd or a noble gas.", "properties": {"valence offset": {"bar": "missed, with a mean error in a change of 0.92 eV, against a bar of 0.35 and 1.76 for predicting no change", "least_change_taken_as_resolved": "0.95 eV"}, "conduction offset": {"bar": "missed, with a mean error in a change of 0.70 eV, against a bar of 0.35 and 1.42 for predicting no change", "least_change_taken_as_resolved": "0.95 eV"}}}, "warnings": ["Under this face, AlInAs₂'s ordered cell has planes with unlike shares of In and Al, where a random alloy's are alike. So its bare levels and the values belong to this ordering and ending, and needn't be the alloy's.", "AlInAs₂ is a small ordered cell, which stands for a crystal whose mixed atoms are usually disordered. Its gap and band edges may differ from a random one's by a few tenths of an eV.", "Nothing tests how far the two crystals would react in time, or whether this interface could be grown. Other faces, endings or oxygen contents can give very different values."], "caution": "Some of these results are doubtful; see the notes after them.", "substrate": {"formula": "As2Se3", "space_group": "P2_1/c", "lattice_lengths_A": [4.306, 9.982, 12.828], "face": "(010)", "cells_in_the_ending": 1, "outer_planes_before_relaxing": "Se₂, As₂Se at 1.0 Å, As₂Se at 2.2 Å, Se₂ at 3.0 Å", "on_the_relaxed_bare_face": "each element's outermost atom lies at a depth of 0.0 Å for Se and 0.8 Å for As", "hse06_gap_eV": 1.96, "r2scan_rvv10_gap_without_spin_orbit_coupling_eV": 1.47, "spin_orbit_coupling_included": true, "bare_ionisation_energy_eV": 5.66, "bare_electron_affinity_eV": 3.7}, "film": {"formula": "AlInAs2", "space_group": "P-4m2", "lattice_lengths_A": [4.14, 4.14, 5.898], "face": "(100)", "cells_in_the_ending": 1, "outer_planes_before_relaxing": "AlAs, InAs at 2.1 Å", "on_the_relaxed_bare_face": "each element's outermost atom lies at a depth of 0.0 Å for As, 0.7 Å for Al and 2.2 Å for In", "note": "The lattice lengths are the unstrained crystal's, and the bare levels the strained film's.", "hse06_gap_eV": 1.4, "r2scan_rvv10_gap_without_spin_orbit_coupling_eV": 1.22, "spin_orbit_coupling_included": true, "bare_ionisation_energy_eV": 5.55, "bare_electron_affinity_eV": 4.15}, "fit": "2 cells of AlInAs₂(100) on 1 of As₂Se₃(010), with [010] along [100], in 52.2 Å² and 98 atoms; the film is strained by +4.2% and +2.6% in the plane and −1.9% along its normal", "values": {"valence_offset_eV": 0.34, "conduction_offset_eV": -0.23, "work_of_separation_J_per_m2": 0.5, "shortest_distance_across_A": 2.47, "interface_dipole_eV": 0.23, "alignment": "straddling (type I), with the lower conduction edge in AlInAs₂ and the higher valence edge in AlInAs₂"}, "standard_errors": {}, "definitions": {"valence_offset_eV": "The film's valence edge less the substrate's.", "conduction_offset_eV": "The film's conduction edge less the substrate's.", "work_of_separation_J_per_m2": "The energy to part the interface into two relaxed slabs, with the film still strained.", "shortest_distance_across_A": "The shortest distance between an atom of the substrate and one of the film.", "interface_dipole_eV": "How far joining raises the film's levels against the substrate's, from where a common vacuum level puts them."}, "search": ["the learned potential PET-MAD, with D3's dispersion, relaxed 32 placings of 2 pairs of endings, and has a work of separation of 0.50 J/m² for this one", "As₂Se₃ ends, before relaxing and in one cell of its face, in Se₂, As₂Se at 1.0 Å, As₂Se at 2.2 Å, Se₂ at 3.0 Å", "AlInAs₂ ends, before relaxing and in one cell of its face, in AlAs, InAs at 2.1 Å", "AlInAs₂'s indices are on its ordered cell's axes, and its (100) is the (110) face of its parent zincblende"], "other_endings": ["in the same DFT with AlInAs₂ ending in InAs, AlAs at 2.1 Å, which ranks 0.13 J/m² behind: valence offset +0.63 eV, conduction offset +0.06 eV, dipole +0.39 eV and work of separation 0.37 J/m², with a bare ionisation energy of 5.42 eV for AlInAs₂ and In–Se nearest across (its joined cell's furthest atom, of In, moved 0.54 Å)"], "bonding": "shortest distance across 2.47 Å (Al–Se, the film's atom first); contacts within 1.17 times their covalent radii and 0.7 Å of both atoms' shortest: Al–Se 3.8 per nm² at 2.47–2.50 Å", "structure": {"cell_A": [[4.306, 0.0, 0.0], [-0.109, 12.122, 0.0], [0.0, 0.0, 60.48]], "symbols": "Se Se As As Se Se As As Se Se Se Se As As Se Se As As Se Se Se Se As As Se Se As As Se Se Se Se As As Se Se As As Se Se Se Se As As Se Se As As Se Se In As Al As In As Al As In As Al As In As Al As In As Al As In As Al As In As Al As In As Al As In As Al As In As Al As In As Al As In As Al As", "substrate_atoms": 50, "positions_from_the_learned_potential_A": [[2.31, 10.37, 6.5], [2.38, 4.96, 6.66], [3.85, 12.05, 7.35], [3.94, 3.3, 7.5], [0.33, 7.64, 7.55], [2.53, 1.57, 8.49], [1.75, 9.35, 8.59], [1.75, 6.02, 8.71], [0.17, 11.0, 9.41], [0.22, 4.33, 9.59], [4.12, 7.92, 11.49], [4.18, 1.18, 11.77], [2.62, 6.2, 12.34], [2.61, 2.86, 12.55], [1.81, 10.65, 12.6], [4.01, 4.59, 13.56], [0.4, 8.92, 13.61], [0.52, 0.13, 13.83], [1.97, 7.25, 14.39], [2.02, 1.86, 14.67], [2.17, 10.26, 16.48], [2.23, 4.88, 16.76], [3.68, 11.99, 17.33], [3.8, 3.2, 17.54], [0.18, 7.53, 17.59], [2.39, 1.47, 18.55], [1.59, 9.26, 18.6], [1.58, 5.93, 18.82], [0.02, 10.94, 19.38], [0.07, 4.2, 19.66], [4.12, 7.92, 21.47], [4.18, 1.18, 21.75], [2.62, 6.2, 22.32], [2.61, 2.86, 22.54], [1.81, 10.65, 22.58], [4.01, 4.59, 23.54], [0.4, 8.92, 23.59], [0.52, 0.13, 23.81], [1.97, 7.25, 24.37], [2.02, 1.86, 24.65], [2.31, 10.38, 26.54], [2.45, 4.91, 26.81], [3.8, 12.03, 27.31], [4.01, 3.3, 27.59], [0.46, 7.58, 27.83], [2.49, 1.5, 28.35], [1.92, 9.3, 28.75], [1.92, 6.04, 28.99], [0.38, 10.83, 29.78], [0.11, 4.42, 29.79], [2.42, 5.71, 53.34], [0.22, 10.43, 53.98], [0.23, 9.17, 51.86], [2.39, 7.83, 51.82], [2.42, 6.13, 49.75], [0.22, 10.58, 49.78], [0.24, 9.18, 47.74], [2.4, 7.84, 47.74], [2.42, 6.14, 45.71], [0.22, 10.61, 45.71], [0.24, 9.18, 43.68], [2.4, 7.84, 43.68], [2.42, 6.14, 41.65], [0.22, 10.61, 41.65], [0.24, 9.18, 39.62], [2.4, 7.84, 39.62], [2.42, 6.14, 37.59], [0.22, 10.61, 37.59], [0.24, 9.15, 35.6], [2.41, 7.82, 35.55], [2.42, 6.17, 33.45], [0.2, 10.61, 33.62], [0.12, 9.14, 31.65], [2.28, 7.85, 31.37], [2.37, 11.77, 53.34], [0.27, 4.37, 53.98], [0.28, 3.11, 51.86], [2.44, 1.77, 51.82], [2.47, 0.07, 49.75], [0.27, 4.52, 49.78], [0.29, 3.12, 47.74], [2.45, 1.78, 47.74], [2.48, 0.08, 45.71], [0.28, 4.55, 45.71], [0.29, 3.12, 43.68], [2.45, 1.78, 43.68], [2.48, 0.08, 41.65], [0.28, 4.55, 41.65], [0.29, 3.12, 39.62], [2.45, 1.78, 39.62], [2.48, 0.08, 37.59], [0.28, 4.55, 37.59], [0.29, 3.12, 35.58], [2.44, 1.78, 35.56], [2.47, 0.05, 33.53], [0.29, 4.58, 33.56], [0.43, 2.9, 31.77], [2.58, 1.67, 31.47]], "relaxed_positions_A": [[2.31, 10.37, 6.5], [2.38, 4.96, 6.66], [3.85, 12.05, 7.35], [3.94, 3.3, 7.5], [0.33, 7.64, 7.55], [2.53, 1.57, 8.49], [1.75, 9.35, 8.59], [1.75, 6.02, 8.71], [0.17, 11.0, 9.41], [0.22, 4.33, 9.59], [4.12, 7.92, 11.49], [4.18, 1.18, 11.77], [2.62, 6.2, 12.34], [2.61, 2.86, 12.55], [1.81, 10.65, 12.6], [4.01, 4.59, 13.56], [0.4, 8.92, 13.61], [0.52, 0.13, 13.83], [1.97, 7.25, 14.39], [2.02, 1.86, 14.67], [2.17, 10.26, 16.48], [2.23, 4.88, 16.76], [3.68, 11.99, 17.33], [3.8, 3.2, 17.54], [0.18, 7.53, 17.59], [2.39, 1.47, 18.55], [1.59, 9.26, 18.6], [1.58, 5.93, 18.82], [0.02, 10.94, 19.38], [0.07, 4.2, 19.66], [4.12, 7.92, 21.47], [4.18, 1.18, 21.75], [2.62, 6.2, 22.32], [2.61, 2.86, 22.54], [1.81, 10.65, 22.58], [4.01, 4.59, 23.54], [0.4, 8.92, 23.59], [0.52, 0.13, 23.81], [1.97, 7.25, 24.37], [2.02, 1.86, 24.65], [2.22, 10.43, 26.55], [2.4, 4.83, 26.8], [3.67, 12.18, 27.22], [3.97, 3.28, 27.65], [0.44, 7.59, 27.81], [2.43, 1.51, 28.47], [1.91, 9.34, 28.75], [1.9, 6.04, 28.97], [0.34, 10.79, 29.84], [0.08, 4.46, 29.84], [2.44, 5.66, 53.37], [0.23, 10.39, 54.0], [0.24, 9.13, 51.89], [2.4, 7.79, 51.85], [2.44, 6.09, 49.77], [0.23, 10.54, 49.81], [0.26, 9.14, 47.77], [2.41, 7.8, 47.77], [2.44, 6.1, 45.74], [0.24, 10.57, 45.74], [0.26, 9.14, 43.71], [2.41, 7.8, 43.71], [2.44, 6.1, 41.68], [0.24, 10.57, 41.68], [0.26, 9.14, 39.65], [2.41, 7.8, 39.65], [2.44, 6.1, 37.62], [0.24, 10.57, 37.62], [0.26, 9.11, 35.62], [2.42, 7.76, 35.55], [2.45, 6.12, 33.46], [0.22, 10.56, 33.62], [0.16, 9.09, 31.64], [2.31, 7.78, 31.37], [2.38, 11.73, 53.37], [0.29, 4.33, 54.0], [0.3, 3.07, 51.89], [2.46, 1.73, 51.85], [2.49, 0.03, 49.77], [0.29, 4.48, 49.81], [0.31, 3.08, 47.77], [2.47, 1.74, 47.77], [2.5, 0.04, 45.74], [0.29, 4.51, 45.74], [0.31, 3.08, 43.71], [2.47, 1.74, 43.71], [2.5, 0.04, 41.68], [0.29, 4.51, 41.68], [0.31, 3.08, 39.65], [2.47, 1.74, 39.65], [2.5, 0.04, 37.62], [0.29, 4.51, 37.62], [0.31, 3.07, 35.6], [2.46, 1.72, 35.55], [2.49, -0.01, 33.51], [0.32, 4.54, 33.59], [0.47, 2.89, 31.75], [2.62, 1.64, 31.45]], "largest_force_eV_per_A": 0.038}, "notes_on_the_results": {"warnings": ["The crystals have begun to react or mix, and the values include that. These atoms have lost at least half of their shortest bonds to their own crystal, and are bonded to the other: 1 Se of As₂Se₃ (from As to Al)."]}, "run_times": ["structure search with the learned potential PET-MAD and D3 (98 atoms): 168 s on 16 vCPUs (AMD EPYC).", "r²SCAN+rVV10 potentials and edges of a bulk crystal in our DFT code, 2 runs (4 to 20 atoms): 4 to 7 s each on 16 vCPUs (AMD EPYC).", "HSE06 band edges of a bulk crystal in our DFT code, 2 runs (4 to 20 atoms): 7 to 35 s each on 16 vCPUs (AMD EPYC).", "r²SCAN+rVV10 relaxation of a slab in our DFT code, 5 runs (48 to 98 atoms): 46 to 320 s each on 16 vCPUs (AMD EPYC).", "r²SCAN+rVV10 single point of a slab in our DFT code, 5 runs (48 to 98 atoms): 30 to 147 s each on 16 vCPUs (AMD EPYC)."]}